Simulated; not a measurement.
{"series": "Single impacts of Ar at 15 eV on a rearranged form of amorphous Si₃N₄ with NH₂ and NH, along the normal", "what_changes": "the aim", "about": "These values are gathered from the members' own records, and the series may have further members that aren't given here. A pair of members is compared in the methods that have both. The methods disagree on it if two put it in opposite orders, each by more than any stated margin, and it's otherwise too close to tell if one is within that margin. Signs are counted likewise. A percentage is null where the mean size is within the margin. Agreement between methods doesn't show that they're right.", "quantities": [{"quantity": "the share of its energy that the projectile takes away, in %", "methods_and_checks": ["Each value is from one trajectory of a neutral atom into a slab at rest, by Born–Oppenheimer dynamics in VASP in the functional that is named. It hasn't been checked against measurements. The periodic cells are small, which can change what leaves and the damage. Such cells were tested against much larger ones with Ar, on a learned potential. Where either cell lost an atom off its top, both lost as many in about 70%. The counts of broken bonds differed by 28% of their mean. Bonds are judged by distance."], "members": [{"member": "a point 0.1 Å from the highest Si atom", "note": "In r²SCAN: The Ar is reflected, and keeps 3.01 eV (20.0% of its energy). Nothing else leaves within 252 fs. No bond is left broken or new. Its own record lists a doubt.", "r²SCAN": 20.0}, {"member": "a point 0.1 Å from the middle of the widest gap between the top atoms", "note": "In r²SCAN: The Ar is reflected, and keeps 2.92 eV (19.5% of its energy). Nothing else leaves within 406 fs. No bond is left broken or new. Its own record lists a doubt.", "r²SCAN": 19.5, "PBEsol": 14.7, "RPBE": 16.7}, {"member": "point 1 of an evenly scattered sequence", "note": "In r²SCAN: The Ar is reflected, and keeps 2.84 eV (18.9% of its energy). Nothing else leaves within 318 fs. No bond is left broken or new. Its own record lists a doubt.", "r²SCAN": 18.9}]}, {"quantity": "the projectile's greatest depth beneath the host's highest atom, in Å", "methods_and_checks": ["Each value is from one trajectory of a neutral atom into a slab at rest, by Born–Oppenheimer dynamics in VASP in the functional that is named. It hasn't been checked against measurements."], "members": [{"member": "a point 0.1 Å from the highest Si atom", "note": "Its own record lists a doubt.", "r²SCAN": -0.14}, {"member": "a point 0.1 Å from the middle of the widest gap between the top atoms", "note": "Its own record lists a doubt.", "r²SCAN": 2.7, "PBEsol": 2.84, "RPBE": 2.68}, {"member": "point 1 of an evenly scattered sequence", "note": "Its own record lists a doubt.", "r²SCAN": 3.81}]}, {"quantity": "the greatest kinetic energy of any of the slab's atoms, in eV", "methods_and_checks": ["Each value is from one trajectory of a neutral atom into a slab at rest, by Born–Oppenheimer dynamics in VASP in the functional that is named. It hasn't been checked against measurements."], "members": [{"member": "a point 0.1 Å from the highest Si atom", "note": "Its own record lists a doubt.", "r²SCAN": 6.52}, {"member": "a point 0.1 Å from the middle of the widest gap between the top atoms", "note": "Its own record lists a doubt.", "r²SCAN": 4.6, "PBEsol": 4.87, "RPBE": 4.62}, {"member": "point 1 of an evenly scattered sequence", "note": "Its own record lists a doubt.", "r²SCAN": 2.84}]}, {"quantity": "the potential energy at the step with the greatest force on the projectile, in eV", "methods_and_checks": ["Single points in VASP on structures from one r²SCAN trajectory for each member, counted from the slab at rest and the projectile far away. All the methods share those structures, and what an impact leaves is partly chance, so their agreement doesn't make a jump between members a trend. No such energy has been checked against a measurement."], "members": [{"member": "a point 0.1 Å from the highest Si atom", "note": "Its own record lists a doubt.", "r²SCAN": 5.07, "r²SCAN+rVV10": 4.99, "PBEsol": 4.72, "RPBE": 5.35}, {"member": "a point 0.1 Å from the middle of the widest gap between the top atoms", "note": "Its own record lists a doubt.", "r²SCAN": 6.13, "r²SCAN+rVV10": 5.94, "PBEsol": 5.7, "RPBE": 6.66}, {"member": "point 1 of an evenly scattered sequence", "note": "Its own record lists a doubt.", "r²SCAN": 5.5, "r²SCAN+rVV10": 5.28, "PBEsol": 5.06, "RPBE": 6.22}], "agreement": {"margin": 0.2, "all methods": {"on_each_member's_sign": {"agree": 3, "disagree": 0}, "on_each_pair's_order": {"agree": 3, "disagree": 0}}, "r²SCAN+rVV10 against r²SCAN": {"on_each_member's_sign": {"agree": 3, "disagree": 0}, "on_each_pair's_order": {"agree": 3, "disagree": 0}, "mean_difference": -0.163, "mean_absolute_difference_as_percent_of_the_mean_size": 2.9, "mean_absolute_difference_in_changes_between_members_as_percent_of_their_mean_size": 13.2}, "PBEsol against r²SCAN": {"on_each_member's_sign": {"agree": 3, "disagree": 0}, "on_each_pair's_order": {"agree": 3, "disagree": 0}, "mean_difference": -0.407, "mean_absolute_difference_as_percent_of_the_mean_size": 7.3, "mean_absolute_difference_in_changes_between_members_as_percent_of_their_mean_size": 8.5}, "RPBE against r²SCAN": {"on_each_member's_sign": {"agree": 3, "disagree": 0}, "on_each_pair's_order": {"agree": 3, "disagree": 0}, "mean_difference": 0.51, "mean_absolute_difference_as_percent_of_the_mean_size": 9.2, "mean_absolute_difference_in_changes_between_members_as_percent_of_their_mean_size": 41.5}}}]}